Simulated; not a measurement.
{"material": "P6₃/mmc VP(10-10) on P6₃/mmc Zr₂N₂S(0001)", "family": "metals on semiconductors and insulators", "design": {"substrate": "Zr2N2S", "film": "VP", "fit": 1}, "method": "One abrupt interface between two stoichiometric slabs in vacuum, at 0 K, with the film strained to the substrate. Indices are on the axes of each space group's standard setting. Each crystal was relaxed beforehand in r²SCAN+rVV10 in VASP. The learned potential PET-MAD ranked its faces and endings, and with D3 chose the arrangement, and but for magnetic metals and some other magnets set the film's thinning and inner displacements and each slab's far face, which DFT holds as they are. r²SCAN+rVV10 in our DFT code (PAW, 480 eV, dipole correction) relaxed up to 6 Å on each side of the interface, and the same atoms of each slab alone, for up to three pairs of endings. The values are those of the pair with the highest work of separation less the cost of its two cuts, which is the potential's less what the bare slabs gain in DFT. Band edges are those of the unstrained bulk crystals in HSE06, plus any spin–orbit shift from r²SCAN in VASP, lined up by the atoms' potentials in each slab's middle, and followed to the interface along any field there.", "check_against_measurements": {"summary": "The barriers were compared with published measurements on 249 pairs, whatever face was measured and with a pair's two barriers related by its measured gap, and were 0.45 eV off for electrons and 0.53 for holes (root mean square), with the largest misses on wide gaps. Their differences between two substrates under one metal beat predicting none, though for electrons only narrowly without the gaps of over 5 eV, but those between two metals on one substrate didn't: they were 0.44 eV off against 0.38, though 70% of those measured at 0.2 eV or more had the right sign. The works were compared with those of 62 pairs, mostly from liquid drops on ceramics or glass and then raised by 28% (the median by which the solid metals' calculated surface energies exceed their liquids' measured surface tensions), and were 0.76 J/m² too high on average, most of all on nitrides, SiC and diamond, and their differences were worse than predicting none (1.04 against 0.54 J/m²). The dipole is unchecked. Where two metals' barriers were calculated to differ by 0.65 eV or more, the measured difference was typically a third of that, so a ranking of metals is the calculation's, and may not hold in real contacts. The 25 electron barriers that were calculated at 0.6 eV or less, with 1.5 eV or more for holes, were 0.5 eV too low on average. About a fifth of the library was added after this comparison: most of its magnets, ordered alloys and semimetals, every crystal of over 24 atoms, and those with Pr, Nd or a noble gas. Eleven electron barriers with those metals, seven of them Cr's, were then 0.77 eV off, or 0.43 without Cr on BN, which was 2.2 eV too low. Three more were stopped unfinished.", "properties": {"electron barrier": {"bar": "missed, with an error in a change of substrate of 0.63 eV, against a bar of 0.40 and 1.31 for predicting no change", "least_change_taken_as_resolved": "0.65 eV"}, "hole barrier": {"bar": "missed, with an error in a change of substrate of 0.80 eV, against a bar of 0.40 and 1.71 for predicting no change", "least_change_taken_as_resolved": "0.8 eV"}}, "failed": {"a barrier's change between two metals on one substrate": "an error of 0.44 eV, against a bar of 0.40 and 0.38 for predicting no change", "work of separation": "an error in a change of 1.04 J/m², against a bar of 0.45 and 0.54 for predicting no change"}}, "known_limit": "Against measurements of liquid metals on crystals with a gap, this method's works of separation did worse than predicting no change. They are those of ideal, clean faces, and can be many times the measured ones, above all on diamond, SiC and nitrides.", "warnings": ["Nothing tests how far the two crystals would react in time, or whether this interface could be grown. Other faces, endings or oxygen contents can give very different values."], "caution": "Some of these results are doubtful; see the notes after them.", "substrate": {"formula": "Zr2N2S", "space_group": "P6_3/mmc", "lattice_lengths_A": [3.612, 3.612, 12.842], "face": "(0001)", "cells_in_the_ending": 1, "outer_planes_before_relaxing": "N, Zr at 0.4 Å, S at 2.3 Å", "on_the_relaxed_bare_face": "each element's outermost atom lies at a depth of 0.0 Å for N, 0.5 Å for Zr and 2.4 Å for S", "hse06_gap_eV": 1.43, "r2scan_rvv10_gap_without_spin_orbit_coupling_eV": 0.88, "spin_orbit_coupling_included": true, "bare_ionisation_energy_eV": 5.73, "bare_electron_affinity_eV": 4.3}, "film": {"formula": "VP", "space_group": "P6_3/mmc", "lattice_lengths_A": [3.137, 3.137, 6.195], "face": "(10-10)", "cells_in_the_ending": 1, "outer_planes_before_relaxing": "P, V₂ at 0.9 Å, P at 1.8 Å, P at 2.7 Å", "on_the_relaxed_bare_face": "each element's outermost atom lies at a depth of 0.0 Å for P and 1.0 Å for V", "note": "The lattice lengths are the unstrained crystal's, and the bare levels the strained film's.", "bare_work_function_eV": 4.88}, "fit": "4 cells of VP(10-10) on 7 of Zr₂N₂S(0001), with [1-210] along [1-100], in 79.1 Å² and 220 atoms; the film is strained by +2.0% and −0.3% in the plane and −0.9% along its normal", "values": {"electron_barrier_eV": 0.07, "hole_barrier_eV": 1.36, "work_of_separation_J_per_m2": 1.54, "shortest_distance_across_A": 1.71, "interface_dipole_eV": 0.5}, "standard_errors": {"electron_barrier_eV": 0.2, "hole_barrier_eV": 0.2, "interface_dipole_eV": 0.2}, "definitions": {"electron_barrier_eV": "The substrate's conduction edge less the Fermi level.", "hole_barrier_eV": "The Fermi level less the substrate's valence edge.", "work_of_separation_J_per_m2": "The energy to part the interface into two relaxed slabs, with the film still strained.", "shortest_distance_across_A": "The shortest distance between an atom of the substrate and one of the film.", "interface_dipole_eV": "How far joining raises the film's levels against the substrate's, from where a common vacuum level puts them.", "standard_errors": "Rough allowances for tied endings, a field in a slab, charge in r²SCAN's bands or a semimetal's gap on the k-mesh. They aren't statistical, and leave out the method's own error."}, "search": ["the learned potential PET-MAD, with D3's dispersion, relaxed 32 placings, and has a work of separation of 1.65 J/m² for this one", "Zr₂N₂S ends, before relaxing and in one cell of its face, in N, Zr at 0.4 Å, S at 2.3 Å", "VP ends, before relaxing and in one cell of its face, in P, V₂ at 0.9 Å, P at 1.8 Å, P at 2.7 Å"], "other_endings": [], "bonding": "shortest distance across 1.71 Å (P–N, the film's atom first); contacts within 1.17 times their covalent radii and 0.7 Å of both atoms' shortest: P–N 2.5 per nm² at 1.71 Å, V–N 7.6 per nm² at 2.03–2.38 Å, P–Zr 7.6 per nm² at 2.61–2.92 Å, V–Zr 5.1 per nm² at 2.92–3.04 Å", "structure": {"cell_A": [[0.0, 6.256, 0.0], [-12.641, -3.128, 0.0], [0.0, 0.0, 51.2]], "symbols": "N Zr S Zr N N Zr S Zr N N Zr S Zr N N Zr S Zr N N Zr S Zr N N Zr S Zr N N Zr S Zr N N Zr S Zr N N Zr S Zr N N Zr S Zr N N Zr S Zr N N Zr S Zr N N Zr S Zr N N Zr S Zr N N Zr S Zr N N Zr S Zr N N Zr S Zr N N Zr S Zr N N Zr S Zr N N Zr S Zr N N Zr S Zr N N Zr S Zr N N Zr S Zr N N Zr S Zr N N Zr S Zr N N Zr S Zr N N Zr S Zr N N Zr S Zr N P V V P P V V P P V V P P V V P P V V P P V V P P V V P P V V P P V V P P V V P P V V P P V V P P V V P P V V P P V V P P V V P P V V P P V V P P V V P P V V P", "substrate_atoms": 140, "positions_from_the_learned_potential_A": [[-9.03, 1.05, 6.66], [-10.83, 2.09, 7.2], [-10.83, 0.0, 9.07], [-10.84, 2.09, 10.97], [-9.03, 1.04, 11.4], [-10.84, 2.09, 13.14], [-9.03, 1.04, 13.59], [-10.84, 0.0, 15.48], [-9.03, 1.04, 17.38], [-10.84, 2.09, 17.82], [-9.03, 1.04, 19.56], [-10.84, 2.09, 20.01], [-10.84, 0.0, 21.9], [-10.84, 2.09, 23.8], [-9.03, 1.04, 24.24], [-10.85, 2.08, 25.99], [-9.03, 1.02, 26.41], [-10.76, -0.06, 28.28], [-9.03, 0.69, 30.23], [-10.63, 1.87, 30.7], [-5.42, 1.05, 6.66], [-7.22, 2.09, 7.2], [-7.22, 0.0, 9.07], [-7.23, 2.09, 10.97], [-5.42, 1.04, 11.4], [-7.22, 2.09, 13.14], [-5.42, 1.04, 13.59], [-7.22, -0.0, 15.48], [-5.42, 1.04, 17.38], [-7.22, 2.09, 17.82], [-5.42, 1.04, 19.56], [-7.22, 2.09, 20.01], [-7.22, -0.0, 21.9], [-7.22, 2.09, 23.8], [-5.42, 1.04, 24.24], [-7.21, 2.08, 25.99], [-5.41, 1.03, 26.39], [-7.3, -0.06, 28.28], [-5.41, 1.26, 30.04], [-7.42, 1.87, 30.69], [-7.22, 4.18, 6.66], [-9.03, -1.04, 7.2], [-9.03, 3.13, 9.07], [-9.03, -1.04, 10.97], [-7.22, 4.17, 11.4], [-9.03, -1.04, 13.14], [-7.22, 4.17, 13.59], [-9.03, 3.13, 15.48], [-7.22, 4.17, 17.38], [-9.03, -1.04, 17.82], [-7.22, 4.17, 19.56], [-9.03, -1.04, 20.01], [-9.03, 3.13, 21.9], [-9.03, -1.04, 23.8], [-7.22, 4.17, 24.24], [-9.03, -1.06, 25.95], [-7.23, 4.18, 26.39], [-9.03, 3.08, 28.31], [-7.27, 4.01, 30.14], [-9.03, -1.4, 31.09], [-1.8, 1.05, 6.66], [-3.61, 2.09, 7.2], [-3.61, 0.0, 9.07], [-3.61, 2.09, 10.97], [-1.81, 1.04, 11.4], [-3.61, 2.09, 13.14], [-1.81, 1.04, 13.59], [-3.61, -0.0, 15.48], [-1.81, 1.04, 17.38], [-3.61, 2.09, 17.82], [-1.81, 1.04, 19.56], [-3.61, 2.09, 20.01], [-3.61, -0.0, 21.9], [-3.61, 2.09, 23.8], [-1.81, 1.04, 24.24], [-3.63, 2.1, 25.98], [-1.83, 1.06, 26.42], [-3.56, 0.01, 28.35], [-1.72, 0.98, 30.35], [-3.52, 1.94, 30.84], [-3.61, 4.18, 6.66], [-5.42, -1.04, 7.2], [-5.42, 3.13, 9.07], [-5.42, -1.04, 10.97], [-3.61, 4.17, 11.4], [-5.42, -1.04, 13.14], [-3.61, 4.17, 13.59], [-5.42, 3.13, 15.48], [-3.61, 4.17, 17.38], [-5.42, -1.04, 17.82], [-3.61, 4.17, 19.56], [-5.42, -1.04, 20.01], [-5.42, 3.13, 21.9], [-5.42, -1.04, 23.8], [-3.61, 4.17, 24.24], [-5.41, -1.05, 25.99], [-3.59, 4.19, 26.42], [-5.41, 3.19, 28.34], [-3.69, 4.1, 30.34], [-5.53, -0.78, 30.46], [-10.83, -2.08, 6.66], [-12.64, -1.04, 7.2], [-12.64, -3.13, 9.07], [-0.0, 2.09, 10.97], [-10.84, -2.09, 11.4], [0.0, 2.09, 13.14], [-10.84, -2.09, 13.59], [0.0, 0.0, 15.48], [-10.84, -2.09, 17.38], [0.0, 2.09, 17.82], [-10.84, -2.09, 19.56], [0.0, 2.09, 20.01], [0.0, 0.0, 21.9], [0.0, 2.09, 23.8], [-10.84, -2.09, 24.24], [-0.0, 2.08, 25.99], [-10.82, -2.08, 26.39], [-0.01, 0.07, 28.34], [-10.78, -2.24, 30.14], [-12.53, -0.78, 30.46], [-12.64, 1.05, 6.66], [-1.8, 5.22, 7.2], [-1.81, 3.13, 9.07], [-1.81, 5.21, 10.97], [0.0, 4.17, 11.4], [-1.81, 5.21, 13.14], [0.0, 4.17, 13.59], [-1.81, 3.13, 15.48], [0.0, 4.17, 17.38], [-1.81, 5.21, 17.82], [0.0, 4.17, 19.56], [-1.81, 5.21, 20.01], [-1.81, 3.13, 21.9], [-1.81, 5.21, 23.8], [0.0, 4.17, 24.24], [-1.79, 5.22, 25.99], [-0.0, 4.16, 26.4], [-1.86, 3.14, 28.35], [-0.0, 4.39, 30.04], [-1.89, 5.06, 30.84], [-2.71, 3.09, 44.54], [-4.16, 4.65, 43.49], [-1.25, 4.65, 43.49], [-12.19, -0.04, 42.85], [-2.71, 4.65, 41.74], [-4.31, 3.09, 40.93], [-1.1, 3.09, 40.93], [-12.19, -1.6, 40.04], [-2.71, 3.09, 39.15], [-4.29, 4.65, 38.26], [-1.13, 4.65, 38.26], [-12.19, -0.04, 37.36], [-2.71, 4.65, 36.48], [-4.29, 3.06, 35.62], [-1.12, 3.11, 35.63], [-12.11, -1.6, 34.84], [-2.68, 3.09, 33.79], [-4.29, 4.62, 33.32], [-1.2, 4.7, 32.8], [-12.34, -0.3, 32.1], [-9.03, -0.04, 44.54], [-10.49, 1.52, 43.49], [-7.57, 1.52, 43.49], [-5.86, -0.04, 42.85], [-9.03, 1.52, 41.74], [-10.63, -0.04, 40.93], [-7.42, -0.04, 40.93], [-5.87, 4.65, 40.04], [-9.03, -0.04, 39.15], [-10.61, 1.53, 38.26], [-7.45, 1.52, 38.26], [-5.87, -0.04, 37.36], [-9.03, 1.53, 36.48], [-10.58, -0.0, 35.55], [-7.48, -0.01, 35.55], [-5.95, 4.65, 34.84], [-9.03, 0.15, 33.69], [-10.74, 1.58, 32.74], [-7.32, 1.58, 32.73], [-5.71, -0.3, 32.1], [-2.71, -0.04, 44.54], [-4.16, 1.52, 43.49], [-1.25, 1.52, 43.49], [-12.19, 3.09, 42.85], [-2.71, 1.52, 41.74], [-4.31, -0.04, 40.93], [-1.1, -0.04, 40.93], [-12.19, 1.52, 40.04], [-2.71, -0.04, 39.15], [-4.29, 1.53, 38.26], [-1.13, 1.52, 38.26], [-12.19, 3.09, 37.36], [-2.71, 1.52, 36.48], [-4.3, -0.02, 35.63], [-1.12, -0.06, 35.62], [-12.2, 1.53, 34.62], [-2.74, -0.03, 33.8], [-4.22, 1.57, 32.81], [-1.12, 1.49, 33.32], [-12.31, -2.97, 32.13], [-9.03, 3.09, 44.54], [-10.49, -1.61, 43.49], [-7.57, -1.6, 43.49], [-5.86, 3.09, 42.85], [-9.03, -1.6, 41.74], [-10.63, 3.09, 40.93], [-7.42, 3.09, 40.93], [-5.87, 1.52, 40.04], [-9.03, 3.09, 39.15], [-10.61, -1.6, 38.26], [-7.45, -1.6, 38.26], [-5.87, 3.09, 37.36], [-9.03, -1.6, 36.46], [-10.58, 3.06, 35.57], [-7.48, 3.06, 35.57], [-5.86, 1.53, 34.62], [-9.03, 3.01, 33.69], [-10.52, -1.55, 33.01], [-7.53, -1.55, 33.01], [-5.74, 3.29, 32.13]], "relaxed_positions_A": [[-9.03, 1.05, 6.66], [-10.83, 2.09, 7.2], [-10.83, 0.0, 9.07], [-10.84, 2.09, 10.97], [-9.03, 1.04, 11.4], [-10.84, 2.09, 13.14], [-9.03, 1.04, 13.59], [-10.84, 0.0, 15.48], [-9.03, 1.04, 17.38], [-10.84, 2.09, 17.82], [-9.03, 1.04, 19.56], [-10.84, 2.09, 20.01], [-10.84, 0.0, 21.9], [-10.84, 2.09, 23.8], [-9.03, 1.04, 24.24], [-10.85, 2.08, 25.99], [-9.03, 1.03, 26.43], [-10.75, -0.05, 28.29], [-9.03, 0.66, 30.3], [-10.63, 1.83, 30.74], [-5.42, 1.05, 6.66], [-7.22, 2.09, 7.2], [-7.22, 0.0, 9.07], [-7.23, 2.09, 10.97], [-5.42, 1.04, 11.4], [-7.22, 2.09, 13.14], [-5.42, 1.04, 13.59], [-7.22, 0.0, 15.48], [-5.42, 1.04, 17.38], [-7.22, 2.09, 17.82], [-5.42, 1.04, 19.56], [-7.22, 2.09, 20.01], [-7.22, 0.0, 21.9], [-7.22, 2.09, 23.8], [-5.42, 1.04, 24.24], [-7.21, 2.08, 25.99], [-5.41, 1.03, 26.41], [-7.3, -0.05, 28.29], [-5.42, 1.27, 30.03], [-7.42, 1.83, 30.74], [-7.22, 4.18, 6.66], [-9.03, -1.04, 7.2], [-9.03, 3.13, 9.07], [-9.03, -1.04, 10.97], [-7.22, 4.17, 11.4], [-9.03, -1.04, 13.14], [-7.22, 4.17, 13.59], [-9.03, 3.13, 15.48], [-7.22, 4.17, 17.38], [-9.03, -1.04, 17.82], [-7.22, 4.17, 19.56], [-9.03, -1.04, 20.01], [-9.03, 3.13, 21.9], [-9.03, -1.04, 23.8], [-7.22, 4.17, 24.24], [-9.03, -1.06, 25.95], [-7.23, 4.17, 26.41], [-9.03, 3.09, 28.32], [-7.27, 4.0, 30.18], [-9.03, -1.46, 31.17], [-1.8, 1.05, 6.66], [-3.61, 2.09, 7.2], [-3.61, 0.0, 9.07], [-3.61, 2.09, 10.97], [-1.81, 1.04, 11.4], [-3.61, 2.09, 13.14], [-1.81, 1.04, 13.59], [-3.61, 0.0, 15.48], [-1.81, 1.04, 17.38], [-3.61, 2.09, 17.82], [-1.81, 1.04, 19.56], [-3.61, 2.09, 20.01], [-3.61, 0.0, 21.9], [-3.61, 2.09, 23.8], [-1.81, 1.04, 24.24], [-3.62, 2.1, 25.98], [-1.82, 1.06, 26.44], [-3.57, 0.02, 28.34], [-1.68, 1.0, 30.39], [-3.54, 1.91, 30.87], [-3.61, 4.18, 6.66], [-5.42, -1.04, 7.2], [-5.42, 3.13, 9.07], [-5.42, -1.04, 10.97], [-3.61, 4.17, 11.4], [-5.42, -1.04, 13.14], [-3.61, 4.17, 13.59], [-5.42, 3.13, 15.48], [-3.61, 4.17, 17.38], [-5.42, -1.04, 17.82], [-3.61, 4.17, 19.56], [-5.42, -1.04, 20.01], [-5.42, 3.13, 21.9], [-5.42, -1.04, 23.8], [-3.61, 4.17, 24.24], [-5.42, -1.04, 25.98], [-3.59, 4.19, 26.44], [-5.41, 3.2, 28.33], [-3.73, 4.13, 30.39], [-5.55, -0.77, 30.48], [-10.83, -2.08, 6.66], [-12.64, -1.04, 7.2], [-12.64, -3.13, 9.07], [-0.0, 2.09, 10.97], [-10.84, -2.09, 11.4], [0.0, 2.09, 13.14], [-10.84, -2.09, 13.59], [0.0, 0.0, 15.48], [-10.84, -2.09, 17.38], [0.0, 2.09, 17.82], [-10.84, -2.09, 19.56], [0.0, 2.09, 20.01], [0.0, 0.0, 21.9], [0.0, 2.09, 23.8], [-10.84, -2.09, 24.24], [-0.0, 2.09, 25.98], [-10.83, -2.08, 26.41], [-0.01, 0.07, 28.33], [-10.79, -2.26, 30.18], [-12.51, -0.77, 30.48], [-12.64, 1.05, 6.66], [-1.8, 5.22, 7.2], [-1.81, 3.13, 9.07], [-1.81, 5.21, 10.97], [0.0, 4.17, 11.4], [-1.81, 5.21, 13.14], [0.0, 4.17, 13.59], [-1.81, 3.13, 15.48], [0.0, 4.17, 17.38], [-1.81, 5.21, 17.82], [0.0, 4.17, 19.56], [-1.81, 5.21, 20.01], [-1.81, 3.13, 21.9], [-1.81, 5.21, 23.8], [0.0, 4.17, 24.24], [-1.79, 5.22, 25.98], [-0.0, 4.16, 26.41], [-1.85, 3.15, 28.34], [0.01, 4.4, 30.03], [-1.88, 5.04, 30.87], [-2.71, 3.08, 44.62], [-4.17, 4.64, 43.57], [-1.25, 4.65, 43.57], [-12.19, -0.04, 42.93], [-2.71, 4.65, 41.82], [-4.32, 3.08, 41.01], [-1.1, 3.08, 41.01], [-12.19, -1.61, 40.12], [-2.71, 3.08, 39.23], [-4.29, 4.65, 38.34], [-1.13, 4.65, 38.34], [-12.19, -0.04, 37.44], [-2.7, 4.65, 36.56], [-4.3, 3.07, 35.69], [-1.12, 3.1, 35.7], [-12.13, -1.6, 34.87], [-2.67, 3.08, 33.89], [-4.3, 4.6, 33.34], [-1.27, 4.69, 32.78], [-12.35, -0.33, 32.12], [-9.03, -0.04, 44.62], [-10.49, 1.52, 43.57], [-7.57, 1.52, 43.57], [-5.87, -0.04, 42.93], [-9.03, 1.52, 41.82], [-10.64, -0.05, 41.01], [-7.42, -0.04, 41.01], [-5.87, 4.65, 40.12], [-9.03, -0.04, 39.23], [-10.61, 1.52, 38.34], [-7.45, 1.52, 38.34], [-5.87, -0.04, 37.44], [-9.03, 1.52, 36.55], [-10.58, 0.0, 35.59], [-7.47, 0.0, 35.59], [-5.92, 4.65, 34.87], [-9.03, 0.12, 33.7], [-10.74, 1.55, 32.76], [-7.31, 1.55, 32.76], [-5.71, -0.33, 32.12], [-2.71, -0.04, 44.62], [-4.17, 1.52, 43.57], [-1.25, 1.52, 43.57], [-12.19, 3.08, 42.93], [-2.71, 1.52, 41.82], [-4.32, -0.05, 41.01], [-1.1, -0.04, 41.01], [-12.19, 1.52, 40.12], [-2.71, -0.04, 39.23], [-4.29, 1.52, 38.34], [-1.13, 1.52, 38.34], [-12.19, 3.08, 37.44], [-2.71, 1.52, 36.56], [-4.29, -0.03, 35.7], [-1.12, -0.06, 35.69], [-12.2, 1.52, 34.67], [-2.74, -0.04, 33.89], [-4.15, 1.57, 32.78], [-1.11, 1.47, 33.34], [-12.33, -3.0, 32.15], [-9.03, 3.08, 44.62], [-10.49, -1.61, 43.57], [-7.57, -1.61, 43.57], [-5.87, 3.08, 42.93], [-9.03, -1.61, 41.82], [-10.64, 3.08, 41.01], [-7.42, 3.08, 41.01], [-5.87, 1.52, 40.12], [-9.03, 3.08, 39.23], [-10.61, -1.61, 38.34], [-7.45, -1.61, 38.34], [-5.87, 3.08, 37.44], [-9.03, -1.6, 36.53], [-10.58, 3.05, 35.62], [-7.47, 3.05, 35.62], [-5.86, 1.52, 34.67], [-9.03, 2.99, 33.74], [-10.53, -1.59, 33.0], [-7.52, -1.59, 33.0], [-5.73, 3.25, 32.15]], "largest_force_eV_per_A": 0.037}, "notes_on_the_results": {"warnings": ["The Fermi level has reached r²SCAN's own conduction band, whose carriers hold it back, so the barriers are less sure. The edges are read just behind the relaxed atoms."]}, "run_times": ["structure search with the learned potential PET-MAD and D3 (220 atoms): 379 s on 16 vCPUs (AMD EPYC).", "r²SCAN+rVV10 potentials and edges of a bulk crystal in our DFT code (10 atoms): 8 s on 16 vCPUs (AMD EPYC).", "HSE06 band edges of a bulk crystal in our DFT code (10 atoms): 9 s on 16 vCPUs (AMD EPYC).", "r²SCAN+rVV10 relaxation of a slab in our DFT code, 3 runs (80 to 220 atoms): 281 to 1,906 s each on 16 vCPUs (Intel Xeon).", "r²SCAN+rVV10 single point of a slab in our DFT code (220 atoms): 507 s on 60 vCPUs (Intel Xeon).", "r²SCAN+rVV10 single point of a slab in our DFT code, 2 runs (80 to 140 atoms): 132 to 344 s each on 16 vCPUs (Intel Xeon)."]}